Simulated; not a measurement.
{"series": "Substitutional Al at the 1/2⟨110⟩ edge dislocation in fcc elements", "what_changes": "the host", "about": "These values are gathered from the members' own records, and the series may have further members that aren't given here. A pair of members is compared in the methods that have both. The methods disagree on it if two put it in opposite orders, each by more than any stated margin, and it's otherwise too close to tell if one is within that margin. Signs are counted likewise. A percentage is null where the mean size is within the margin. Agreement between methods doesn't show that they're right.", "quantities": [{"quantity": "the binding energy at the best place found, in eV (positive for attraction)", "methods_and_checks": ["Plane-wave PAW DFT, on periodic arrays of dislocations 1 to 4 nm apart. PBEsol relaxed the structures, or RPBE those of Fe, Co and Ni, and the other methods are single points. This kind of calculation narrowly missed its check against measurements. r²SCAN gave 9 of 13 bindings within a factor of 1.5 (median error 18%), while H in Al, N in Fe, O in Ta and Ag in Al were 36 to 70% too weak. Differences between like cases had 13 of 16 signs right, but a median error of 53%, where 50% was allowed. That covers only the hosts Al, Fe, Ni, Cu, Ag, Ta and W."], "members": [{"member": "Ni", "RPBE": 0.16}, {"member": "Cu", "PBEsol": 0.13, "r²SCAN": 0.12, "RPBE": 0.09}, {"member": "Rh"}, {"member": "Pd", "PBEsol": 0.12, "RPBE": 0.13}, {"member": "Ag", "PBEsol": 0.11, "r²SCAN": 0.13, "RPBE": 0.14}, {"member": "Ir"}, {"member": "Pt", "PBEsol": 0.06, "r²SCAN": 0.02, "RPBE": 0.04}, {"member": "Au", "note": "Its record lists doubts.", "PBEsol": 0.2}]}]}